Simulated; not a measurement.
{"property": "local vibrational modes of a defect", "host": "silicon", "formula": "Si", "defect": "an interstitial Mg", "symbol": "Mg_i", "charge": "+2", "space_group_of_the_host": "Fd-3m", "series": ["Local modes of an interstitial atom in silicon", "Local modes of Mg_i in silicon, by charge", "Local modes of Mg_i(+2) across hosts"], "method": "Every value is calculated by DFT, and not measured, in the plane-wave PAW program VASP 6.6.1, and is in the meta-GGA r²SCAN unless it's under another method's name. The cell has 216 sites, on the lattice of r²SCAN in our DFT code, with one mean-value k-point, a cutoff of 500 eV and the PAW files Mg and Si. Its charge has a uniform background, and its forces no correction for that. Each run began with a rough one in PBEsol, from neutral atoms, whose mismatch in charge can set off a BRMIX warning there. The form and spin that it starts from were the lowest at this charge in HSE06, in a search of many sites, shapes and spins in our DFT code, in which this charge is stable for some Fermi levels. That leaves out states whose carrier spreads into the host's bands. Such a search misses a lower form in about 4% of cases. r²SCAN relaxed that start, and moved the light atom (Mg#1) by ±0.02 Å along three axes. The other force constants began as the perfect supercell's in r²SCAN, with guessed springs for new bonds. Those that a local mode needs were then calculated, by further moves along it, until at least 95% of it lay along calculated moves. That analysis is by our own code. To compare methods, r²SCAN, the screened hybrid HSE06 and the GGAs PBEsol and RPBE were each set to relax the defect in a cell of 64 sites with one k-point, and to move one light atom there along its stiffest axis. All keep that one lattice. Each method's own would change its values. There is no dispersion term, spin–orbit coupling, temperature or zero-point expansion of the lattice.", "lab_check": "For modes of heavier atoms, r²SCAN passed a check against 45 measured lines in semiconductors, with none in an oxide. It found no mode for one. Its harmonic values of the rest were 2.0% off on average and 9% at worst, and its changes between defects in one host were 8% off, with the right sign in 269 of the 270 that were over 3%. HSE06 was about 2% off, and PBEsol and RPBE 3 to 4% too low. Over both H and heavier atoms, 45 isotope shifts were 4.6% off. Most of the measured lines were read in abstracts, reviews and tables, and no mode in a gap of the host's bands was among them.", "known_error": "In four defects in silicon, a 2×2×2 k-mesh changed the local modes in this cell by at most 1.3%. But it changed the two of H beside Pt by 6% and 25%, and H beside Ag didn't converge on it, so a defect with a deep level and a soft bond can be much further off. Harder PAW files at 950 eV changed 115 defects' modes by 0.5% on average and 7% at most. Moving every atom changed three defects' by at most 0.2%. A mode near a band's edge can count as local in one cell and not in another, and one can be missed if it's weakly localised, above all in a gap, or if it lies mostly on a displaced neighbour. Under 1,000 cm⁻¹ HSE06's values, which come from its forces, are now and then rough. ", "definitions": "A local mode here lies outside the perfect crystal's phonon bands (over 1% above their top, or in a gap and 2.5% clear of them), and has at least 30% of its kinetic energy on the light atoms and their neighbours. The defect's other atoms may have modes of their own, which are given apart, and only where they were calculated and lie over 2% above the bands. The point group is that of the atoms within about 3 Å of the defect, to 0.05 Å. Modes that it makes degenerate are given as one, at their mean, since the cell's shape and its k-points can split them, and can lower the point group too. Wavenumbers are harmonic unless they're called anharmonic, and are for each element's commonest isotope. Whether a mode shows in infrared absorption or Raman scattering isn't calculated. A light atom's force constants and own wavenumbers are with every other atom held, along its three principal axes, and aren't lines of a spectrum. Its quartiles are those of the wavenumbers among which its kinetic energy along that axis is shared once all atoms move. Inside the host's bands these are rough, since they rest mostly on the perfect crystal's force constants, and are no sharp lines. A small v is a vacancy.", "structure_in_r²SCAN": {"shape": "One Mg lies between the sites, with 10 Si at 2.50 to 2.78 Å.", "point_group": "Td", "atoms_Å": {"Mg#1": "0.000 0.000 0.000", "Si#2": "-1.446 1.441 1.447", "Si#3": "1.441 -1.447 1.447", "Si#4": "-1.447 -1.447 -1.441", "Si#5": "1.446 1.445 -1.445", "Si#6": "-0.001 -0.001 -2.776", "Si#7": "-0.002 2.776 0.000", "Si#8": "2.776 -0.002 0.000", "Si#9": "-2.780 -0.004 0.004", "Si#10": "-0.004 -2.781 0.004", "Si#11": "-0.005 -0.005 2.781"}, "largest_force_left_eV/Å": 0.005}, "electrons_in_r²SCAN": {"net_spin_μB": 0, "least_gap_within_one_spin_at_the_k_point_eV": 0.99, "energies_of_other_net_spins_above_it_unrelaxed_with_64_sites_and_one_k_point_eV": {"2 μB": 1.17}}, "top_of_the_host's_phonon_bands_in_r²SCAN": "519 cm⁻¹, from the force constants of a perfect cell of 216 sites.", "local_modes": "In r²SCAN none was found about Mg#1, whose motion is shared among the host's own modes, or only weakly localised.", "light_atoms_in_r²SCAN": [{"atom": "Mg#1", "neighbours_Å": {"Si#2": 2.502, "Si#3": 2.502, "Si#4": 2.503, "Si#5": 2.504, "Si#6": 2.776, "Si#7": 2.776, "Si#8": 2.776, "Si#9": 2.78, "Si#10": 2.781, "Si#11": 2.781}, "principal_axes": [{"axis": "-0.62 0.76 0.21", "force_constant_eV/Å²": 8.62, "own_wavenumber_cm⁻¹": 313, "quartiles_cm⁻¹": [220, 260, 350]}, {"axis": "-0.40 -0.07 -0.91", "force_constant_eV/Å²": 8.61, "own_wavenumber_cm⁻¹": 312, "quartiles_cm⁻¹": [220, 260, 350]}, {"axis": "0.68 0.65 -0.35", "force_constant_eV/Å²": 8.59, "own_wavenumber_cm⁻¹": 312, "quartiles_cm⁻¹": [220, 260, 350]}]}], "own_wavenumber_of_Mg#1_along_its_stiffest_axis": {"by_method_with_64_sites_and_one_k_point_cm⁻¹": {"r²SCAN": 316, "HSE06": 314, "PBEsol": 311, "RPBE": 316}, "methods'_range_as_%_of_their_mean": 1.6}, "bonds_by_method_with_64_sites_and_one_k_point_Å": {"mean from Mg#1 to Si#2, Si#3, Si#4 and Si#5": {"r²SCAN": 2.499, "HSE06": 2.499, "PBEsol": 2.508, "RPBE": 2.507}}, "host_crystal": {"primitive_cell_Å": ["0.0000 2.7221 -2.7221", "-2.7221 -2.7221 0.0000", "0.0000 2.7221 2.7221"], "supercell_matrices": {"216 sites": [[-3, -6, -3], [-3, 0, 3], [-3, 0, -3]], "64 sites": [[-2, -4, -2], [-2, 0, 2], [-2, 0, -2]]}}, "run_times": ["r²SCAN relaxation, force constants and local modes, in VASP, in the main cell (217 atoms): 10,992 s on 32 vCPUs (Intel Xeon).", "r²SCAN relaxation and displacements, in VASP, in the small cell (65 atoms): 160 s on 16 vCPUs (AMD EPYC).", "HSE06 relaxation and displacements, in VASP, in the small cell (65 atoms): 253 s on 16 vCPUs (AMD EPYC).", "PBEsol relaxation and displacements, in VASP, in the small cell (65 atoms): 99 s on 16 vCPUs (AMD EPYC).", "RPBE relaxation and displacements, in VASP, in the small cell (65 atoms): 60 s on 16 vCPUs (AMD EPYC).", "r²SCAN single point at another spin, in VASP, in the small cell (65 atoms): 54 s on 16 vCPUs (AMD EPYC)."]}